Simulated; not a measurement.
{"material": "P6/mmm BaAg₅(10-10) on P2₁/c ZrO₂(110)", "family": "metals on semiconductors and insulators", "design": {"substrate": "ZrO2", "film": "BaAg5", "fit": 1}, "method": "One abrupt interface between two stoichiometric slabs in vacuum, at 0 K, with the film strained to the substrate. Indices are on the axes of each space group's standard setting. Each crystal was relaxed beforehand in r²SCAN+rVV10 in VASP. The learned potential PET-MAD ranked its faces and endings, and with D3 chose the arrangement, and but for magnetic metals and some other magnets set the film's thinning and inner displacements and each slab's far face, which DFT holds as they are. r²SCAN+rVV10 in our DFT code (PAW, 480 eV, dipole correction) relaxed up to 6 Å on each side of the interface, and the same atoms of each slab alone, for up to three pairs of endings. The values are those of the pair with the highest work of separation less the cost of its two cuts, which is the potential's less what the bare slabs gain in DFT. Band edges are those of the unstrained bulk crystals in HSE06, plus any spin–orbit shift from r²SCAN in VASP, lined up by the atoms' potentials in each slab's middle, and followed to the interface along any field there.", "check_against_measurements": {"summary": "The barriers were compared with published measurements on 249 pairs, whatever face was measured and with a pair's two barriers related by its measured gap, and were 0.45 eV off for electrons and 0.53 for holes (root mean square), with the largest misses on wide gaps. Their differences between two substrates under one metal beat predicting none, though for electrons only narrowly without the gaps of over 5 eV, but those between two metals on one substrate didn't: they were 0.44 eV off against 0.38, though 70% of those measured at 0.2 eV or more had the right sign. The works were compared with those of 62 pairs, mostly from liquid drops on ceramics or glass and then raised by 28% (the median by which the solid metals' calculated surface energies exceed their liquids' measured surface tensions), and were 0.76 J/m² too high on average, most of all on nitrides, SiC and diamond, and their differences were worse than predicting none (1.04 against 0.54 J/m²). The dipole is unchecked. Where two metals' barriers were calculated to differ by 0.65 eV or more, the measured difference was typically a third of that, so a ranking of metals is the calculation's, and may not hold in real contacts. The 25 electron barriers that were calculated at 0.6 eV or less, with 1.5 eV or more for holes, were 0.5 eV too low on average. About a fifth of the library was added after this comparison: most of its magnets, ordered alloys and semimetals, every crystal of over 24 atoms, and those with Pr, Nd or a noble gas. Eleven electron barriers with those metals, seven of them Cr's, were then 0.77 eV off, or 0.43 without Cr on BN, which was 2.2 eV too low. Three more were stopped unfinished.", "properties": {"electron barrier": {"bar": "missed, with an error in a change of substrate of 0.63 eV, against a bar of 0.40 and 1.31 for predicting no change", "least_change_taken_as_resolved": "0.65 eV"}, "hole barrier": {"bar": "missed, with an error in a change of substrate of 0.80 eV, against a bar of 0.40 and 1.71 for predicting no change", "least_change_taken_as_resolved": "0.8 eV"}}, "failed": {"a barrier's change between two metals on one substrate": "an error of 0.44 eV, against a bar of 0.40 and 0.38 for predicting no change", "work of separation": "an error in a change of 1.04 J/m², against a bar of 0.45 and 0.54 for predicting no change"}}, "known_limit": "Against measurements of liquid metals on crystals with a gap, this method's works of separation did worse than predicting no change. They are those of ideal, clean faces, and can be many times the measured ones, above all on diamond, SiC and nitrides.", "warnings": ["Nothing tests how far the two crystals would react in time, or whether this interface could be grown. Other faces, endings or oxygen contents can give very different values."], "substrate": {"formula": "ZrO2", "space_group": "P2_1/c", "lattice_lengths_A": [5.141, 5.22, 5.318], "face": "(110)", "cells_in_the_ending": 1, "outer_planes_before_relaxing": "ZrO₃, Zr at 0.5 Å, O at 0.8 Å, O at 1.5 Å", "on_the_relaxed_bare_face": "each element's outermost atom lies at a depth of 0.0 Å for O and 0.4 Å for Zr", "hse06_gap_eV": 5.2, "r2scan_rvv10_gap_without_spin_orbit_coupling_eV": 4.13, "spin_orbit_coupling_included": true, "bare_ionisation_energy_eV": 6.92, "bare_electron_affinity_eV": 1.72}, "film": {"formula": "BaAg5", "space_group": "P6/mmm", "lattice_lengths_A": [5.825, 5.825, 4.541], "face": "(10-10)", "cells_in_the_ending": 1, "outer_planes_before_relaxing": "BaAg, Ag at 1.7 Å, Ag₂ at 2.5 Å", "on_the_relaxed_bare_face": "each element's outermost atom lies at a depth of 0.0 Å for Ba and 0.2 Å for Ag", "note": "The lattice lengths are the unstrained crystal's, and the bare levels the strained film's.", "bare_work_function_eV": 2.75}, "fit": "3 cells of BaAg₅(10-10) on 2 of ZrO₂(110), with [1-213] along [1-10], in 77.4 Å² and 174 atoms; the film is strained by −0.1% and −2.3% in the plane and +1.5% along its normal", "values": {"electron_barrier_eV": 1.1, "hole_barrier_eV": 4.11, "work_of_separation_J_per_m2": 0.98, "shortest_distance_across_A": 2.58, "interface_dipole_eV": -0.06}, "standard_errors": {}, "definitions": {"electron_barrier_eV": "The substrate's conduction edge less the Fermi level.", "hole_barrier_eV": "The Fermi level less the substrate's valence edge.", "work_of_separation_J_per_m2": "The energy to part the interface into two relaxed slabs, with the film still strained.", "shortest_distance_across_A": "The shortest distance between an atom of the substrate and one of the film.", "interface_dipole_eV": "How far joining raises the film's levels against the substrate's, from where a common vacuum level puts them."}, "search": ["the learned potential PET-MAD, with D3's dispersion, relaxed 32 placings of 2 pairs of endings, and has a work of separation of 1.08 J/m² for this one", "ZrO₂ ends, before relaxing and in one cell of its face, in ZrO₃, Zr at 0.5 Å, O at 0.8 Å, O at 1.5 Å", "BaAg₅ ends, before relaxing and in one cell of its face, in BaAg, Ag at 1.7 Å, Ag₂ at 2.5 Å"], "other_endings": ["in the same DFT with BaAg₅ ending in Ag, Ag₂ at 0.8 Å, Ag at 1.7 Å, which ranks 0.17 J/m² behind: electron barrier 1.85 eV, hole barrier 3.35 eV, dipole +0.60 eV and work of separation 0.81 J/m², with a bare work function of 4.17 eV for BaAg₅ and Ag–O nearest across (its joined cell's furthest atom, of Ag, moved 0.37 Å)"], "bonding": "shortest distance across 2.58 Å (Ba–O, the film's atom first); contacts within 1.17 times their covalent radii and 0.7 Å of both atoms' shortest: Ba–O 9.0 per nm² at 2.58–2.98 Å, Ag–Zr 5.2 per nm² at 2.99–3.52 Å", "structure": {"cell_A": [[-0.831, 7.28, 0.0], [-10.636, 0.0, 0.0], [0.0, 0.0, 46.08]], "symbols": "O O O Zr Zr O O Zr Zr O O O O O O Zr Zr O O Zr Zr O O O O O O Zr Zr O O Zr Zr O O O O O O Zr Zr O O Zr Zr O O O O O O Zr Zr O O Zr Zr O O O O O O Zr Zr O O Zr Zr O O O O O O Zr Zr O O Zr Zr O O O O O O Zr Zr O O Zr Zr O O O O O O Zr Zr O O Zr Zr O O O O O O Zr Zr O O Zr Zr O O O Ag Ag Ag Ag Ba Ag Ag Ag Ag Ag Ba Ag Ag Ag Ag Ag Ba Ag Ag Ag Ag Ag Ba Ag Ag Ag Ag Ag Ba Ag Ag Ag Ag Ag Ba Ag Ag Ag Ag Ag Ba Ag Ag Ag Ag Ag Ba Ag Ag Ag Ag Ag Ba Ag", "substrate_atoms": 120, "positions_from_the_learned_potential_A": [[-2.54, 4.17, 6.78], [-5.06, 4.27, 6.84], [-2.24, 7.17, 6.91], [-3.88, 2.59, 7.16], [-3.78, 5.93, 7.28], [-4.01, 0.49, 7.12], [-10.88, 2.27, 8.28], [-1.21, 4.09, 8.41], [-0.38, 0.22, 8.57], [-2.88, 2.71, 8.81], [-5.26, 5.82, 8.88], [-2.62, 5.72, 8.99], [-1.58, 0.65, 10.34], [-4.23, 0.74, 10.42], [-1.22, 3.64, 10.51], [-3.87, 6.25, 10.65], [-2.95, 2.4, 10.85], [-3.88, 4.22, 11.09], [-5.62, 5.97, 11.82], [-0.36, 0.51, 12.13], [-5.62, 3.96, 12.32], [-2.96, 6.59, 12.43], [-4.39, 2.19, 12.54], [-1.73, 2.24, 12.59], [-1.59, 4.42, 13.98], [-4.25, 4.47, 14.04], [-0.36, 0.07, 14.15], [-3.02, 2.69, 14.25], [-2.96, 6.15, 14.45], [-3.02, 0.69, 14.75], [-4.79, 2.43, 15.46], [-5.68, 4.26, 15.77], [-4.79, 0.43, 15.96], [-2.13, 3.06, 16.07], [-4.39, 5.93, 16.18], [-1.73, 5.98, 16.23], [-0.76, 0.88, 17.62], [-3.42, 0.94, 17.68], [-5.68, 3.81, 17.78], [-3.02, 6.44, 17.89], [-2.13, 2.61, 18.08], [-3.02, 4.44, 18.39], [-4.77, 6.18, 19.15], [-4.85, 0.73, 19.35], [-4.78, 4.15, 19.55], [-2.12, 6.8, 19.74], [-3.56, 2.38, 19.84], [-0.9, 2.46, 19.9], [-0.75, 4.7, 21.16], [-3.4, 4.59, 21.34], [-4.91, 0.38, 21.41], [-2.15, 2.91, 21.57], [-2.08, 6.39, 21.75], [-2.23, 0.91, 22.04], [-3.93, 2.62, 23.2], [-4.82, 4.52, 22.94], [-3.93, 0.5, 23.12], [-1.19, 3.31, 23.29], [-3.51, 6.12, 23.38], [-0.77, 6.24, 23.44], [-7.86, 4.17, 6.78], [-10.38, 4.27, 6.84], [-7.55, 7.17, 6.91], [-9.2, 2.59, 7.16], [-9.1, 5.93, 7.28], [-9.33, 0.49, 7.12], [-5.56, 2.27, 8.28], [-6.53, 4.09, 8.41], [-5.7, 0.22, 8.57], [-8.2, 2.71, 8.81], [-10.58, 5.82, 8.88], [-7.94, 5.72, 8.99], [-6.9, 0.65, 10.34], [-9.55, 0.74, 10.42], [-6.54, 3.64, 10.51], [-9.19, 6.25, 10.65], [-8.27, 2.4, 10.85], [-9.2, 4.22, 11.09], [-10.94, 5.97, 11.82], [-5.68, 0.51, 12.13], [-10.94, 3.96, 12.32], [-8.28, 6.59, 12.43], [-9.71, 2.19, 12.54], [-7.05, 2.24, 12.59], [-6.91, 4.42, 13.98], [-9.57, 4.47, 14.04], [-5.68, 0.07, 14.15], [-8.34, 2.69, 14.25], [-8.28, 6.15, 14.45], [-8.34, 0.69, 14.75], [-10.11, 2.43, 15.46], [-11.0, 4.26, 15.77], [-10.11, 0.43, 15.96], [-7.45, 3.06, 16.07], [-9.71, 5.93, 16.18], [-7.05, 5.98, 16.23], [-6.08, 0.88, 17.62], [-8.74, 0.94, 17.68], [-10.99, 3.81, 17.78], [-8.34, 6.44, 17.89], [-7.45, 2.61, 18.08], [-8.34, 4.44, 18.39], [-10.08, 6.19, 19.15], [-10.16, 0.73, 19.38], [-10.08, 4.15, 19.53], [-7.44, 6.79, 19.72], [-8.87, 2.38, 19.85], [-6.22, 2.46, 19.9], [-6.04, 4.64, 21.23], [-8.71, 4.61, 21.27], [-10.21, 0.43, 21.46], [-7.43, 2.95, 21.64], [-7.42, 6.34, 21.73], [-7.44, 0.93, 22.13], [-9.14, 2.72, 23.0], [-10.25, 4.48, 22.83], [-9.14, 0.58, 23.17], [-6.5, 3.44, 23.48], [-8.88, 6.04, 23.34], [-6.13, 6.17, 23.4], [-1.81, 7.26, 39.3], [-2.16, 2.39, 38.53], [-0.63, 4.86, 38.53], [-10.12, 2.41, 37.91], [-1.81, 7.26, 36.07], [-1.39, 3.62, 36.06], [-10.12, 2.41, 34.37], [-0.64, 4.83, 33.52], [-2.14, 2.41, 33.52], [-8.62, 4.83, 32.67], [-10.12, 2.41, 30.96], [-2.89, 1.19, 30.96], [-1.82, 7.23, 29.23], [-2.12, 2.35, 28.36], [-0.64, 4.84, 28.32], [-10.1, 2.48, 27.5], [-1.91, 7.01, 25.66], [-1.4, 3.54, 25.84], [-4.8, 2.41, 39.3], [-5.98, 4.81, 38.53], [-3.62, 0.01, 38.53], [-3.31, 4.84, 37.91], [-4.8, 2.41, 36.07], [-5.21, 6.05, 36.06], [-3.3, 4.83, 34.37], [-4.47, 7.26, 33.52], [-5.96, 4.83, 33.52], [-1.81, 7.26, 32.67], [-3.3, 4.83, 30.96], [-6.71, 3.62, 30.96], [-4.79, 2.43, 29.26], [-5.95, 4.83, 28.43], [-4.47, 7.25, 28.55], [-3.32, 4.74, 27.62], [-5.09, 2.45, 25.85], [-5.06, 6.38, 26.05], [-8.63, 4.84, 39.3], [-9.8, 7.24, 38.53], [-7.45, 2.43, 38.53], [-7.13, 7.26, 37.91], [-8.62, 4.84, 36.07], [-8.21, 1.2, 36.06], [-7.12, 7.26, 34.37], [-7.46, 2.41, 33.52], [-9.79, 7.26, 33.52], [-4.8, 2.41, 32.67], [-7.13, 7.26, 30.96], [-10.53, 6.05, 30.96], [-8.64, 4.85, 29.11], [-9.0, 0.0, 28.51], [-7.49, 2.42, 28.44], [-7.17, 7.27, 27.72], [-7.86, 4.93, 25.37], [-8.4, 0.99, 25.99]], "relaxed_positions_A": [[-2.54, 4.17, 6.78], [-5.06, 4.27, 6.84], [-2.24, 7.17, 6.91], [-3.88, 2.59, 7.16], [-3.78, 5.93, 7.28], [-4.01, 0.49, 7.12], [-10.88, 2.27, 8.28], [-1.21, 4.09, 8.41], [-0.38, 0.22, 8.57], [-2.88, 2.71, 8.81], [-5.26, 5.82, 8.88], [-2.62, 5.72, 8.99], [-1.58, 0.65, 10.34], [-4.23, 0.74, 10.42], [-1.22, 3.64, 10.51], [-3.87, 6.25, 10.65], [-2.95, 2.4, 10.85], [-3.88, 4.22, 11.09], [-5.62, 5.97, 11.82], [-0.36, 0.51, 12.13], [-5.62, 3.96, 12.32], [-2.96, 6.59, 12.43], [-4.39, 2.19, 12.54], [-1.73, 2.24, 12.59], [-1.59, 4.42, 13.98], [-4.25, 4.47, 14.04], [-0.36, 0.07, 14.15], [-3.02, 2.69, 14.25], [-2.96, 6.15, 14.45], [-3.02, 0.69, 14.75], [-4.79, 2.43, 15.46], [-5.68, 4.26, 15.77], [-4.79, 0.43, 15.96], [-2.13, 3.06, 16.07], [-4.39, 5.93, 16.18], [-1.73, 5.98, 16.23], [-0.76, 0.88, 17.62], [-3.42, 0.94, 17.68], [-5.68, 3.81, 17.78], [-3.02, 6.44, 17.89], [-2.13, 2.61, 18.08], [-3.02, 4.44, 18.39], [-4.78, 6.18, 19.13], [-4.86, 0.72, 19.38], [-4.78, 4.15, 19.58], [-2.11, 6.78, 19.7], [-3.58, 2.38, 19.8], [-0.91, 2.47, 19.88], [-0.76, 4.68, 21.22], [-3.41, 4.59, 21.34], [-4.93, 0.39, 21.4], [-2.17, 2.89, 21.57], [-2.07, 6.37, 21.75], [-2.27, 0.88, 21.93], [-3.92, 2.61, 23.15], [-4.81, 4.51, 22.99], [-3.91, 0.49, 23.1], [-1.17, 3.14, 23.25], [-3.5, 6.14, 23.37], [-0.8, 6.29, 23.44], [-7.86, 4.17, 6.78], [-10.38, 4.27, 6.84], [-7.55, 7.17, 6.91], [-9.2, 2.59, 7.16], [-9.1, 5.93, 7.28], [-9.33, 0.49, 7.12], [-5.56, 2.27, 8.28], [-6.53, 4.09, 8.41], [-5.7, 0.22, 8.57], [-8.2, 2.71, 8.81], [-10.58, 5.82, 8.88], [-7.94, 5.72, 8.99], [-6.9, 0.65, 10.34], [-9.55, 0.74, 10.42], [-6.54, 3.64, 10.51], [-9.19, 6.25, 10.65], [-8.27, 2.4, 10.85], [-9.2, 4.22, 11.09], [-10.94, 5.97, 11.82], [-5.68, 0.51, 12.13], [-10.94, 3.96, 12.32], [-8.28, 6.59, 12.43], [-9.71, 2.19, 12.54], [-7.05, 2.24, 12.59], [-6.91, 4.42, 13.98], [-9.57, 4.47, 14.04], [-5.68, 0.07, 14.15], [-8.34, 2.69, 14.25], [-8.28, 6.15, 14.45], [-8.34, 0.69, 14.75], [-10.11, 2.43, 15.46], [-11.0, 4.26, 15.77], [-10.11, 0.43, 15.96], [-7.45, 3.06, 16.07], [-9.71, 5.93, 16.18], [-7.05, 5.98, 16.23], [-6.08, 0.88, 17.62], [-8.74, 0.94, 17.68], [-10.99, 3.81, 17.78], [-8.34, 6.44, 17.89], [-7.45, 2.61, 18.08], [-8.34, 4.44, 18.39], [-10.09, 6.18, 19.13], [-10.16, 0.73, 19.4], [-10.08, 4.15, 19.58], [-7.44, 6.77, 19.7], [-8.87, 2.38, 19.82], [-6.23, 2.47, 19.88], [-6.04, 4.62, 21.25], [-8.72, 4.6, 21.29], [-10.22, 0.43, 21.42], [-7.44, 2.94, 21.66], [-7.43, 6.31, 21.74], [-7.47, 0.9, 22.04], [-9.11, 2.68, 22.99], [-10.27, 4.4, 22.96], [-9.13, 0.56, 23.15], [-6.51, 3.4, 23.48], [-8.88, 6.05, 23.32], [-6.13, 6.18, 23.39], [-1.75, 7.22, 39.32], [-2.1, 2.34, 38.55], [-0.57, 4.81, 38.56], [-10.06, 2.36, 37.93], [-1.75, 7.21, 36.09], [-1.33, 3.57, 36.08], [-10.06, 2.36, 34.39], [-0.58, 4.78, 33.54], [-2.08, 2.36, 33.54], [-8.56, 4.79, 32.69], [-10.06, 2.36, 30.98], [-2.83, 1.14, 30.98], [-1.75, 7.23, 29.25], [-2.04, 2.32, 28.38], [-0.66, 4.81, 28.41], [-10.02, 2.44, 27.66], [-1.87, 7.0, 25.7], [-0.88, 3.79, 25.83], [-4.74, 2.36, 39.32], [-5.92, 4.76, 38.55], [-3.56, -0.04, 38.56], [-3.25, 4.79, 37.93], [-4.74, 2.36, 36.09], [-5.15, 6.0, 36.08], [-3.24, 4.78, 34.39], [-4.41, 7.21, 33.54], [-5.9, 4.79, 33.54], [-1.75, 7.21, 32.69], [-3.24, 4.79, 30.98], [-6.65, 3.57, 30.98], [-4.71, 2.37, 29.23], [-5.89, 4.78, 28.46], [-4.41, 7.19, 28.55], [-3.3, 4.58, 27.46], [-5.27, 2.34, 25.78], [-5.02, 6.26, 26.04], [-8.56, 4.79, 39.32], [-9.74, 7.19, 38.55], [-7.39, 2.39, 38.56], [-7.07, 7.22, 37.93], [-8.56, 4.79, 36.09], [-8.14, 1.15, 36.08], [-7.06, 7.21, 34.39], [-7.4, 2.36, 33.54], [-9.72, 7.21, 33.54], [-4.74, 2.36, 32.69], [-7.06, 7.21, 30.98], [-10.47, 6.0, 30.98], [-8.59, 4.78, 29.14], [-8.93, -0.05, 28.54], [-7.4, 2.36, 28.49], [-7.11, 7.19, 27.75], [-7.91, 4.92, 25.43], [-8.4, 0.97, 26.03]], "largest_force_eV_per_A": 0.066}, "run_times": ["structure search with the learned potential PET-MAD and D3 (174 atoms): 213 s on 16 vCPUs (AMD EPYC).", "r²SCAN+rVV10 potentials and edges of a bulk crystal in our DFT code (12 atoms): 6 s on 16 vCPUs (AMD EPYC).", "HSE06 band edges of a bulk crystal in our DFT code (12 atoms): 7 s on 16 vCPUs (AMD EPYC).", "r²SCAN+rVV10 relaxation of a slab in our DFT code, 5 runs (54 to 174 atoms): 66 to 1,035 s each on 16 vCPUs (Intel Xeon).", "r²SCAN+rVV10 single point of a slab in our DFT code, 2 runs (174 atoms): 285 to 373 s each on 60 vCPUs (AMD EPYC, Intel Xeon).", "r²SCAN+rVV10 single point of a slab in our DFT code, 3 runs (54 to 120 atoms): 65 to 219 s each on 16 vCPUs (AMD EPYC, Intel Xeon)."]}